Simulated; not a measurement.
{"material": "P6₃mc CdS(10-10) on C2/c Y₂SiO₅(10-1)", "family": "junctions of semiconductors and insulators", "design": {"substrate": "Y2SiO5", "film": "CdS", "fit": 1}, "method": "One abrupt interface between two stoichiometric slabs in vacuum, at 0 K, with the film strained to the substrate. Indices are on the axes of each space group's standard setting. Each crystal was relaxed beforehand in r²SCAN+rVV10 in VASP. The learned potential PET-MAD ranked its faces and endings, and with D3 chose the arrangement, and but for magnetic metals and some other magnets set the film's thinning and inner displacements and each slab's far face, which DFT holds as they are. r²SCAN+rVV10 in our DFT code (PAW, 480 eV, dipole correction) relaxed up to 6 Å on each side of the interface, and the same atoms of each slab alone, for up to three pairs of endings. The values are those of the pair with the highest work of separation less the cost of its two cuts, which is the potential's less what the bare slabs gain in DFT. Band edges are those of the unstrained bulk crystals in HSE06, plus any spin–orbit shift from r²SCAN in VASP, lined up by the atoms' potentials in each slab's middle, and followed to the interface along any field there.", "check_against_measurements": {"summary": "The valence offsets were compared with published measurements on 103 pairs, whatever face was measured, and the conduction offsets on 40, many of them derived from measured gaps. They were 0.91 and 0.93 eV off (root mean square). Half of the valence offsets were within 0.38 eV, but 19 missed by over 1 eV, and the worst by 3.9 eV. Sorted afterwards, those with a face that is said to be made neutral by a partly filled plane, or with a warning of a field, did no better than predicting no change, and those with a gap of over 6 eV were about 1.2 eV off. The work and the dipole are unchecked. About a fifth of the library was added after this comparison: most of its magnets, ordered alloys and semimetals, every crystal of over 24 atoms, and those with Pr, Nd or a noble gas.", "properties": {"valence offset": {"bar": "missed, with a mean error in a change of 0.92 eV, against a bar of 0.35 and 1.76 for predicting no change", "least_change_taken_as_resolved": "0.95 eV"}, "conduction offset": {"bar": "missed, with a mean error in a change of 0.70 eV, against a bar of 0.35 and 1.42 for predicting no change", "least_change_taken_as_resolved": "0.95 eV"}}}, "known_limit": "Our DFT code often warns that a k-mesh, which is shifted off Γ, lacks the crystal's symmetry. For 107 bulk crystals with that warning, the HSE06 gaps were within 0.1 eV of VASP's. Its effect on the slabs is untested.", "warnings": ["Only those faces of Y₂SiO₅ that have small cells were tried, so it may have one of lower energy.", "Nothing tests how far the two crystals would react in time, or whether this interface could be grown. Other faces, endings or oxygen contents can give very different values."], "substrate": {"formula": "Y2SiO5", "space_group": "C2/c", "lattice_lengths_A": [14.412, 6.704, 10.377], "face": "(10-1)", "cells_in_the_ending": 1, "outer_planes_before_relaxing": "O₄, Y₂ at 0.4 Å, Si₂O₂ at 1.0 Å, Y₂O₂ at 1.7 Å", "on_the_relaxed_bare_face": "each element's outermost atom lies at a depth of 0.0 Å for O, 0.7 Å for Y and 0.8 Å for Si", "hse06_gap_eV": 6.56, "r2scan_rvv10_gap_without_spin_orbit_coupling_eV": 5.42, "spin_orbit_coupling_included": true, "bare_ionisation_energy_eV": 8.19, "bare_electron_affinity_eV": 1.63}, "film": {"formula": "CdS", "space_group": "P6_3mc", "lattice_lengths_A": [4.149, 4.149, 6.761], "face": "(10-10)", "cells_in_the_ending": 1, "outer_planes_before_relaxing": "CdS, CdS at 1.2 Å", "on_the_relaxed_bare_face": "each element's outermost atom lies at a depth of 0.0 Å for S and 0.8 Å for Cd", "note": "The lattice lengths are the unstrained crystal's, and the bare levels the strained film's.", "hse06_gap_eV": 2.19, "r2scan_rvv10_gap_without_spin_orbit_coupling_eV": 1.59, "spin_orbit_coupling_included": true, "bare_ionisation_energy_eV": 6.74, "bare_electron_affinity_eV": 4.54}, "fit": "3 cells of CdS(10-10) on 1 of Y₂SiO₅(10-1), with [0001] along [010], in 83.7 Å² and 200 atoms; the film is strained by +0.3% and −0.8% in the plane and +0.3% along its normal", "values": {"valence_offset_eV": 1.81, "conduction_offset_eV": -2.56, "work_of_separation_J_per_m2": 0.73, "shortest_distance_across_A": 2.2, "interface_dipole_eV": 0.36, "alignment": "straddling (type I), with the lower conduction edge in CdS and the higher valence edge in CdS"}, "standard_errors": {}, "definitions": {"valence_offset_eV": "The film's valence edge less the substrate's.", "conduction_offset_eV": "The film's conduction edge less the substrate's.", "work_of_separation_J_per_m2": "The energy to part the interface into two relaxed slabs, with the film still strained.", "shortest_distance_across_A": "The shortest distance between an atom of the substrate and one of the film.", "interface_dipole_eV": "How far joining raises the film's levels against the substrate's, from where a common vacuum level puts them."}, "search": ["the learned potential PET-MAD, with D3's dispersion, relaxed 32 placings of 2 pairs of endings, and has a work of separation of 0.76 J/m² for this one", "Y₂SiO₅ ends, before relaxing and in one cell of its face, in O₄, Y₂ at 0.4 Å, Si₂O₂ at 1.0 Å, Y₂O₂ at 1.7 Å", "CdS ends, before relaxing and in one cell of its face, in CdS, CdS at 1.2 Å"], "other_endings": ["in the same DFT with Y₂SiO₅ ending in O₂, Y₂O₂ at 0.4 Å, Si₂O₂ at 1.2 Å, Y₂O₂ at 1.8 Å, which ranks 0.11 J/m² behind: valence offset +1.92 eV, conduction offset −2.44 eV, dipole +1.49 eV and work of separation 0.75 J/m², with a bare ionisation energy of 7.17 eV for Y₂SiO₅ and Cd–O nearest across (its joined cell's furthest atom, of Cd, moved 1.51 Å; less sure, for a rearranged joined cell)"], "bonding": "shortest distance across 2.20 Å (Cd–O, the film's atom first); contacts within 1.17 times their covalent radii and 0.7 Å of both atoms' shortest: Cd–O 3.6 per nm² at 2.20–2.36 Å, S–Y 6.0 per nm² at 2.89–3.28 Å, Cd–Y 1.2 per nm² at 3.57 Å", "structure": {"cell_A": [[6.704, 0.0, 0.0], [0.0, 12.488, 0.0], [0.0, 0.0, 53.76]], "symbols": "O O O O Y Y O O Si Si Y Y O O O O O O O O Y Y Si Si O O Y Y O O O O O O O O Y Y O O Si Si Y Y O O O O O O O O Y Y Si Si O O Y Y O O O O O O O O Y Y O O Si Si Y Y O O O O O O O O Y Y Si Si O O Y Y O O O O O O O O Y Y O O Si Si Y Y O O O O O O O O Y Y Si Si O O Y Y O O O O Cd S Cd S Cd S Cd S Cd S Cd S Cd S Cd S Cd S Cd S Cd S Cd S Cd S Cd S Cd S Cd S Cd S Cd S Cd S Cd S Cd S Cd S Cd S Cd S Cd S Cd S Cd S Cd S Cd S Cd S Cd S Cd S Cd S Cd S Cd S Cd S", "substrate_atoms": 128, "positions_from_the_learned_potential_A": [[1.58, 6.9, 6.83], [1.78, 0.65, 6.83], [0.39, 9.42, 6.67], [2.98, 3.18, 6.69], [1.71, 4.81, 7.39], [1.65, 11.05, 7.39], [3.74, 10.59, 7.62], [6.33, 4.35, 7.62], [0.77, 8.1, 7.53], [2.59, 1.86, 7.54], [5.97, 2.32, 8.34], [4.08, 8.55, 8.34], [1.82, 8.75, 8.66], [1.52, 2.51, 8.66], [3.91, 1.32, 8.38], [6.14, 7.56, 8.36], [6.33, 0.09, 9.03], [3.73, 6.33, 9.03], [1.38, 5.3, 9.61], [1.97, 11.54, 9.6], [4.23, 11.78, 9.43], [5.83, 5.54, 9.43], [2.75, 5.92, 10.27], [0.6, 12.17, 10.26], [5.97, 3.35, 10.22], [4.09, 9.59, 10.22], [1.71, 9.34, 10.8], [1.65, 3.1, 10.8], [3.37, 4.61, 11.0], [6.68, 10.86, 10.99], [2.44, 7.16, 11.23], [0.92, 0.92, 11.23], [4.31, 12.09, 11.75], [5.74, 5.85, 11.75], [3.34, 2.12, 12.04], [0.01, 8.36, 12.04], [4.99, 9.9, 12.23], [5.06, 3.65, 12.23], [0.65, 3.32, 12.71], [2.7, 9.57, 12.71], [3.96, 0.81, 12.78], [6.09, 7.05, 12.78], [2.5, 7.41, 13.45], [0.85, 1.17, 13.45], [5.29, 1.43, 13.52], [4.77, 7.67, 13.52], [0.44, 6.56, 13.93], [2.91, 0.32, 13.93], [2.91, 5.28, 14.13], [0.44, 11.52, 14.13], [4.77, 10.41, 14.53], [5.29, 4.16, 14.53], [0.85, 4.43, 14.6], [2.5, 10.67, 14.6], [6.09, 11.03, 15.27], [3.96, 4.79, 15.27], [2.7, 8.52, 15.34], [0.65, 2.27, 15.34], [5.06, 1.94, 15.82], [4.99, 8.19, 15.82], [0.01, 9.72, 16.01], [3.34, 3.47, 16.01], [5.72, 12.25, 16.26], [4.33, 6.0, 16.26], [0.98, 4.72, 16.85], [2.37, 10.96, 16.85], [6.7, 7.25, 17.1], [3.36, 1.0, 17.1], [1.64, 2.53, 17.29], [1.71, 8.78, 17.29], [4.0, 8.45, 17.77], [6.06, 2.2, 17.77], [0.61, 5.93, 17.85], [2.74, 12.18, 17.85], [5.86, 0.05, 18.52], [4.2, 6.29, 18.52], [1.94, 6.56, 18.59], [1.41, 0.31, 18.59], [3.79, 11.69, 18.99], [6.27, 5.44, 18.99], [6.27, 10.4, 19.19], [3.79, 4.16, 19.19], [1.41, 3.05, 19.59], [1.94, 9.29, 19.59], [4.2, 9.55, 19.67], [5.86, 3.31, 19.67], [2.74, 3.67, 20.34], [0.61, 9.91, 20.34], [6.06, 1.16, 20.41], [4.0, 7.4, 20.41], [1.71, 7.07, 20.89], [1.64, 0.82, 20.89], [3.38, 2.35, 21.05], [6.7, 8.6, 21.07], [2.4, 4.87, 21.37], [0.98, 11.16, 21.28], [4.36, 9.87, 21.91], [5.79, 3.56, 21.91], [3.26, 12.34, 22.3], [0.01, 6.12, 22.08], [4.99, 7.67, 22.35], [5.08, 1.38, 22.36], [0.69, 1.14, 22.83], [2.61, 7.31, 22.93], [3.96, 11.02, 22.97], [6.17, 4.8, 22.85], [2.58, 5.16, 23.66], [0.95, 11.4, 23.51], [5.28, 11.72, 23.67], [4.82, 5.45, 23.55], [0.46, 4.39, 24.08], [2.93, 10.42, 24.08], [2.97, 3.0, 24.32], [0.33, 9.4, 24.15], [4.71, 8.14, 24.59], [5.42, 2.0, 24.56], [0.95, 2.08, 24.77], [2.34, 8.32, 24.87], [5.98, 8.9, 25.29], [4.16, 2.64, 25.38], [3.04, 6.27, 25.59], [0.66, 12.48, 25.32], [5.36, 12.25, 25.92], [5.3, 5.98, 25.7], [0.12, 7.63, 25.89], [3.67, 1.31, 26.2], [5.35, 10.04, 26.25], [4.58, 3.94, 26.2], [6.4, 1.27, 46.34], [4.11, 1.27, 47.09], [3.49, 11.67, 45.85], [0.9, 11.67, 45.69], [0.11, 3.35, 43.27], [4.28, 3.35, 43.38], [3.52, 1.26, 42.15], [0.97, 1.27, 42.15], [0.17, 1.26, 39.74], [4.32, 1.27, 39.74], [3.52, 11.67, 38.54], [0.97, 11.67, 38.54], [0.17, 3.34, 36.14], [4.32, 3.35, 36.14], [3.52, 1.26, 34.94], [0.97, 1.27, 34.94], [0.17, 1.26, 32.53], [4.32, 1.27, 32.53], [3.57, 11.67, 31.36], [1.02, 11.68, 31.34], [6.39, 3.38, 29.14], [3.89, 3.44, 29.17], [2.95, 1.33, 28.29], [0.49, 1.45, 27.78], [6.4, 5.43, 46.34], [4.11, 5.43, 47.09], [3.49, 3.35, 45.85], [0.9, 3.35, 45.69], [0.11, 7.51, 43.27], [4.28, 7.51, 43.38], [3.52, 5.42, 42.15], [0.97, 5.43, 42.15], [0.17, 5.42, 39.74], [4.32, 5.43, 39.74], [3.52, 3.34, 38.54], [0.97, 3.35, 38.54], [0.17, 7.5, 36.14], [4.32, 7.51, 36.14], [3.52, 5.42, 34.94], [0.97, 5.43, 34.94], [0.17, 5.42, 32.53], [4.32, 5.43, 32.53], [3.34, 3.36, 31.58], [0.83, 3.34, 31.38], [0.38, 7.57, 28.74], [4.43, 7.26, 28.79], [2.94, 5.23, 27.63], [0.5, 5.25, 27.73], [6.4, 9.59, 46.34], [4.11, 9.59, 47.09], [3.49, 7.51, 45.85], [0.9, 7.51, 45.69], [0.11, 11.67, 43.27], [4.28, 11.67, 43.38], [3.52, 9.59, 42.15], [0.97, 9.59, 42.15], [0.17, 9.58, 39.74], [4.32, 9.59, 39.74], [3.52, 7.51, 38.54], [0.97, 7.51, 38.54], [0.17, 11.67, 36.14], [4.32, 11.68, 36.14], [3.52, 9.59, 34.94], [0.97, 9.59, 34.94], [0.17, 9.58, 32.53], [4.32, 9.59, 32.53], [3.54, 7.48, 31.22], [0.99, 7.51, 31.27], [0.45, 11.62, 28.9], [4.49, 11.84, 28.95], [3.9, 9.57, 28.08], [1.44, 9.65, 27.69]], "relaxed_positions_A": [[1.58, 6.9, 6.83], [1.78, 0.65, 6.83], [0.39, 9.42, 6.67], [2.98, 3.18, 6.69], [1.71, 4.81, 7.39], [1.65, 11.05, 7.39], [3.74, 10.59, 7.62], [6.33, 4.35, 7.62], [0.77, 8.1, 7.53], [2.59, 1.86, 7.54], [5.97, 2.32, 8.34], [4.08, 8.55, 8.34], [1.82, 8.75, 8.66], [1.52, 2.51, 8.66], [3.91, 1.32, 8.38], [6.14, 7.56, 8.36], [6.33, 0.09, 9.03], [3.73, 6.33, 9.03], [1.38, 5.3, 9.61], [1.97, 11.54, 9.6], [4.23, 11.78, 9.43], [5.83, 5.54, 9.43], [2.75, 5.92, 10.27], [0.6, 12.17, 10.26], [5.97, 3.35, 10.22], [4.09, 9.59, 10.22], [1.71, 9.34, 10.8], [1.65, 3.1, 10.8], [3.37, 4.61, 11.0], [6.68, 10.86, 10.99], [2.44, 7.16, 11.23], [0.92, 0.92, 11.23], [4.31, 12.09, 11.75], [5.74, 5.85, 11.75], [3.34, 2.12, 12.04], [0.01, 8.36, 12.04], [4.99, 9.9, 12.23], [5.06, 3.65, 12.23], [0.65, 3.32, 12.71], [2.7, 9.57, 12.71], [3.96, 0.81, 12.78], [6.09, 7.05, 12.78], [2.5, 7.41, 13.45], [0.85, 1.17, 13.45], [5.29, 1.43, 13.52], [4.77, 7.67, 13.52], [0.44, 6.56, 13.93], [2.91, 0.32, 13.93], [2.91, 5.28, 14.13], [0.44, 11.52, 14.13], [4.77, 10.41, 14.53], [5.29, 4.16, 14.53], [0.85, 4.43, 14.6], [2.5, 10.67, 14.6], [6.09, 11.03, 15.27], [3.96, 4.79, 15.27], [2.7, 8.52, 15.34], [0.65, 2.27, 15.34], [5.06, 1.94, 15.82], [4.99, 8.19, 15.82], [0.01, 9.72, 16.01], [3.34, 3.47, 16.01], [5.72, 12.25, 16.26], [4.33, 6.0, 16.26], [0.98, 4.72, 16.85], [2.37, 10.96, 16.85], [6.7, 7.25, 17.1], [3.36, 1.0, 17.1], [1.64, 2.53, 17.29], [1.71, 8.78, 17.29], [4.0, 8.45, 17.77], [6.06, 2.2, 17.77], [0.61, 5.93, 17.85], [2.74, 12.18, 17.85], [5.86, 0.05, 18.52], [4.2, 6.29, 18.52], [1.94, 6.56, 18.59], [1.41, 0.31, 18.59], [3.79, 11.69, 18.99], [6.27, 5.44, 18.99], [6.27, 10.4, 19.19], [3.79, 4.16, 19.19], [1.41, 3.05, 19.59], [1.94, 9.29, 19.59], [4.2, 9.55, 19.67], [5.86, 3.31, 19.67], [2.74, 3.67, 20.34], [0.61, 9.91, 20.34], [6.06, 1.16, 20.41], [4.0, 7.4, 20.41], [1.71, 7.07, 20.89], [1.64, 0.82, 20.89], [3.38, 2.35, 21.07], [6.7, 8.6, 21.08], [2.4, 4.87, 21.37], [0.98, 11.16, 21.28], [4.35, 9.86, 21.91], [5.8, 3.56, 21.91], [3.26, 12.34, 22.29], [0.02, 6.13, 22.09], [4.99, 7.67, 22.35], [5.08, 1.39, 22.36], [0.69, 1.15, 22.83], [2.61, 7.32, 22.93], [3.96, 11.02, 22.97], [6.16, 4.81, 22.85], [2.58, 5.16, 23.66], [0.95, 11.41, 23.51], [5.28, 11.72, 23.66], [4.81, 5.45, 23.54], [0.45, 4.41, 24.09], [2.93, 10.42, 24.09], [2.96, 3.01, 24.33], [0.33, 9.41, 24.17], [4.71, 8.13, 24.59], [5.42, 1.99, 24.57], [0.95, 2.08, 24.76], [2.34, 8.32, 24.86], [5.98, 8.9, 25.3], [4.16, 2.64, 25.39], [3.05, 6.27, 25.59], [0.66, 12.48, 25.32], [5.35, 12.26, 25.89], [5.31, 5.97, 25.68], [0.11, 7.63, 25.91], [3.67, 1.32, 26.22], [5.34, 10.05, 26.25], [4.57, 3.95, 26.21], [6.39, 1.27, 46.37], [4.11, 1.27, 47.12], [3.48, 11.67, 45.88], [0.9, 11.67, 45.72], [0.1, 3.35, 43.3], [4.27, 3.35, 43.41], [3.51, 1.26, 42.17], [0.96, 1.27, 42.17], [0.16, 1.26, 39.77], [4.32, 1.27, 39.77], [3.51, 11.67, 38.57], [0.96, 11.67, 38.57], [0.16, 3.34, 36.17], [4.32, 3.35, 36.17], [3.51, 1.26, 34.97], [0.96, 1.27, 34.97], [0.16, 1.26, 32.56], [4.32, 1.27, 32.56], [3.55, 11.67, 31.38], [1.01, 11.68, 31.37], [6.4, 3.38, 29.15], [3.9, 3.45, 29.19], [2.96, 1.34, 28.3], [0.5, 1.44, 27.79], [6.39, 5.43, 46.37], [4.11, 5.43, 47.12], [3.48, 3.35, 45.88], [0.9, 3.35, 45.72], [0.1, 7.51, 43.3], [4.27, 7.51, 43.41], [3.51, 5.42, 42.17], [0.96, 5.43, 42.17], [0.16, 5.42, 39.77], [4.32, 5.43, 39.77], [3.51, 3.34, 38.57], [0.96, 3.35, 38.57], [0.16, 7.5, 36.17], [4.32, 7.51, 36.17], [3.51, 5.42, 34.97], [0.96, 5.43, 34.97], [0.16, 5.42, 32.56], [4.32, 5.43, 32.56], [3.34, 3.36, 31.59], [0.83, 3.34, 31.41], [0.38, 7.57, 28.73], [4.44, 7.27, 28.8], [2.96, 5.25, 27.63], [0.51, 5.24, 27.72], [6.39, 9.59, 46.37], [4.11, 9.59, 47.12], [3.48, 7.51, 45.88], [0.9, 7.51, 45.72], [0.1, 11.67, 43.3], [4.27, 11.67, 43.41], [3.51, 9.59, 42.17], [0.96, 9.59, 42.17], [0.16, 9.58, 39.77], [4.32, 9.59, 39.77], [3.51, 7.51, 38.57], [0.96, 7.51, 38.57], [0.16, 11.67, 36.17], [4.32, 11.68, 36.17], [3.51, 9.59, 34.97], [0.96, 9.59, 34.97], [0.16, 9.58, 32.56], [4.32, 9.59, 32.56], [3.53, 7.48, 31.24], [0.97, 7.51, 31.28], [0.44, 11.63, 28.91], [4.49, 11.84, 28.98], [3.91, 9.58, 28.08], [1.44, 9.66, 27.71]], "largest_force_eV_per_A": 0.074}, "run_times": ["structure search with the learned potential PET-MAD and D3 (200 atoms): 437 s on 16 vCPUs (Intel Xeon).", "r²SCAN+rVV10 potentials and edges of a bulk crystal in our DFT code, 2 runs (4 to 32 atoms): 5 to 22 s each on 16 vCPUs (Intel Xeon).", "HSE06 band edges of a bulk crystal in our DFT code (32 atoms): 7 s on 60 vCPUs (AMD EPYC).", "HSE06 band edges of a bulk crystal in our DFT code (4 atoms): 23 s on 16 vCPUs (Intel Xeon).", "r²SCAN+rVV10 relaxation of a slab in our DFT code, 5 runs (72 to 200 atoms): 59 to 505 s each on 16 vCPUs (AMD EPYC).", "r²SCAN+rVV10 single point of a slab in our DFT code, 5 runs (72 to 200 atoms): 52 to 480 s each on 16 vCPUs (AMD EPYC)."]}